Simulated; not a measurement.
{"formula": "LaZnAl11O19", "space_group": "P6_3mc", "property": "dielectric response", "method": {"name": "r²SCAN perturbation theory, at 0 K", "program": "dft", "known_error": "In our tests against measurements, in r²SCAN, electronic permittivities of main-group and closed-shell compounds were typically 4% too high (65 crystals), and static ones under 20 were 4% off (85, mostly measured at room temperature)."}, "notes": ["The indices and the reflectance, at normal incidence, hold well below the gap and above the vibrations, and the polarisability is by Clausius and Mossotti's relation. A single permittivity is a mean over directions, and the single index and the reflectance follow from the mean electronic permittivity. The principal indices are listed lowest first, and the birefringence is their spread.", "Tensors have x along a and y in the plane of a and b, and a Born tensor is that of the atom at its site's listed position, with a row for each direction of the field. An element's sites are numbered in the structure's order.", "The listed frequencies are harmonic, at Γ and transverse, with each degenerate set given once. Stability away from Γ wasn't calculated.", "The static permittivity is for a cell that keeps its shape, so it leaves out any part from a piezoelectric strain.", "The remaining notes are on the crystal's structure and ground state.", "The gap in r²SCAN is typically 20 to 30% too narrow, by our tests."], "structure": {"cell": {"a": 5.585, "c": 22.091}, "sites": [["La", "2b", "1/3", "2/3", 0.0003], ["Zn", "2b", "1/3", "2/3", 0.2751], ["Al", "2a", 0, 0, 0.2509], ["Al", "2a", 0, 0, 0.4853], ["Al", "2b", "1/3", "2/3", 0.4367], ["Al", "2b", "1/3", "2/3", 0.558], ["Al", "2b", "1/3", "2/3", 0.7233], ["Al", "6c", 0.1673, 0.8327, 0.8558], ["Al", "6c", 0.1682, 0.8318, 0.1406], ["O", "2a", 0, 0, 0.103], ["O", "2a", 0, 0, 0.4019], ["O", "2b", "1/3", "2/3", 0.1863], ["O", "2b", "1/3", "2/3", 0.805], ["O", "6c", 0.1474, 0.8526, 0.305], ["O", "6c", 0.1566, 0.8434, 0.6976], ["O", "6c", 0.1805, 0.8195, 0.4976], ["O", "6c", 0.4935, 0.5065, 0.8998], ["O", "6c", 0.4962, 0.5038, 0.0966]], "relaxed_in": "r²SCAN", "starting_structure": "a guess, made by putting other elements into another crystal's structure, and relaxing or resizing it with learned potentials"}, "values": {"static_permittivity": 12.5, "electronic_permittivity": 3.31, "ionic_permittivity": 9.17, "refractive_index": 1.82, "principal_refractive_indices": [1.816, 1.819, 1.819], "birefringence": 0.003, "reflectance_below_the_gap": 0.084, "electronic_polarisability_Å3_per_formula_unit": 31.0, "static_permittivity_tensor": [[12.7, 0, 0], [0, 12.7, 0], [0, 0, 12.1]], "electronic_permittivity_tensor": [[3.31, 0, 0], [0, 3.31, 0], [0, 0, 3.3]], "born_charges_e": [{"site": "La", "mean": 4.19, "tensor": [[4.14, 0, 0], [0, 4.14, 0], [0, 0, 4.29]]}, {"site": "Zn", "mean": 2.11, "tensor": [[2.04, 0, 0], [0, 2.04, 0], [0, 0, 2.24]]}, {"site": "Al1", "mean": 2.91, "tensor": [[2.76, 0, 0], [0, 2.76, 0], [0, 0, 3.22]]}, {"site": "Al2", "mean": 2.76, "tensor": [[2.66, 0, 0], [0, 2.66, 0], [0, 0, 2.96]]}, {"site": "Al3", "mean": 2.99, "tensor": [[3.12, 0, 0], [0, 3.12, 0], [0, 0, 2.72]]}, {"site": "Al4", "mean": 3.01, "tensor": [[3.13, 0, 0], [0, 3.13, 0], [0, 0, 2.77]]}, {"site": "Al5", "mean": 2.95, "tensor": [[2.9, 0, 0], [0, 2.9, 0], [0, 0, 3.06]]}, {"site": "Al6", "mean": 2.92, "tensor": [[3.01, -0.13, 0.07], [-0.13, 2.85, -0.04], [0.19, -0.11, 2.9]]}, {"site": "Al7", "mean": 2.89, "tensor": [[3.01, -0.15, -0.14], [-0.15, 2.84, 0.08], [-0.15, 0.08, 2.84]]}, {"site": "O1", "mean": -1.9, "tensor": [[-1.89, 0, 0], [0, -1.89, 0], [0, 0, -1.92]]}, {"site": "O2", "mean": -1.99, "tensor": [[-1.85, 0, 0], [0, -1.85, 0], [0, 0, -2.27]]}, {"site": "O3", "mean": -1.98, "tensor": [[-1.82, 0, 0], [0, -1.82, 0], [0, 0, -2.29]]}, {"site": "O4", "mean": -2.03, "tensor": [[-1.83, 0, 0], [0, -1.83, 0], [0, 0, -2.42]]}, {"site": "O5", "mean": -1.99, "tensor": [[-2.07, 0.12, 0.11], [0.12, -1.93, -0.06], [0.06, -0.04, -1.98]]}, {"site": "O6", "mean": -2.02, "tensor": [[-2.09, 0.15, -0.13], [0.15, -1.92, 0.07], [-0.09, 0.05, -2.04]]}, {"site": "O7", "mean": -2.1, "tensor": [[-2.34, 0.06, -0.05], [0.06, -2.27, 0.03], [-0.06, 0.04, -1.68]]}, {"site": "O8", "mean": -2.02, "tensor": [[-2.04, 0.07, -0.13], [0.07, -1.96, 0.07], [-0.16, 0.09, -2.05]]}, {"site": "O9", "mean": -2.03, "tensor": [[-2.06, 0.11, 0.1], [0.11, -1.93, -0.06], [0.16, -0.09, -2.11]]}], "infrared_active_frequencies_cm-1": [96, 126, 131, 185, 194, 225, 237, 261, 293, 306, 306, 320, 327, 340, 350, 356, 381, 403, 419, 425, 432, 441, 455, 459, 466, 490, 506, 508, 515, 543, 543, 553, 559, 573, 589, 597, 608, 631, 648, 660, 663, 670, 679, 684, 697, 709, 711, 740, 743, 767, 775, 802, 818, 823, 867], "permittivity_that_each_adds": [2.25, 0.55, 0.05, 0.47, 0.12, 0.01, 0.37, 0.1, 0.05, 0.09, 0.01, 0.08, 0.0, 0.03, 0.13, 0.21, 0.01, 0.05, 0.14, 0.11, 1.06, 0.0, 0.21, 0.78, 0.06, 0.14, 0.29, 0.03, 0.02, 0.42, 0.07, 0.0, 0.03, 0.24, 0.33, 0.0, 0.0, 0.0, 0.19, 0.06, 0.03, 0.02, 0.0, 0.06, 0.01, 0.04, 0.03, 0.12, 0.08, 0.01, 0.01, 0.0, 0.0, 0.0, 0.0], "other_optical_frequencies_cm-1": [67, 73, 106, 118, 126, 176, 183, 184, 197, 218, 228, 241, 242, 255, 269, 271, 279, 298, 307, 324, 340, 342, 342, 349, 370, 387, 390, 395, 419, 420, 420, 426, 434, 440, 445, 455, 470, 506, 521, 525, 532, 535, 535, 541, 551, 559, 565, 565, 575, 588, 593, 608, 615, 638, 650, 658, 671, 678, 683, 684, 697, 713, 720, 739, 763, 777, 793, 819, 828, 859, 882], "highest_polar_longitudinal_frequency_cm-1": 881}, "ground_state": {"method": "r²SCAN", "program": "dft", "energy_above_hull_meV_per_atom": 0, "magnetic_order": "none"}, "notes_on_the_results": {"notes": ["Of the 9.17 that the ions add to the mean permittivity, 2.25 comes from the vibration at 96 cm⁻¹ (kinetic energy 78% La), 1.06 from that at 432 cm⁻¹ (57% O and 43% Al) and 0.78 from that at 459 cm⁻¹ (51% O and 47% Al). The polar vibrations' mean frequency, weighted by what each adds and taken over inverse squares, is 167 cm⁻¹.", "The lowest optical vibration's kinetic energy is 52% La, 22% Al and 21% O, and the highest one's 59% O and 41% Al."]}, "run_times": {"this_property": ["r²SCAN DFPT Γ-point phonons, permittivity and Born charges with their ground state (64 atoms, 16 k-points, further k-points of its own for the field's response): 4.2 min on 16 vCPUs (Intel Xeon)."]}}